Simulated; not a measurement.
{"formula": "Na3Sr3AlAs4", "space_group": "P6_3mc", "property": "Bader charges", "method": {"name": "r²SCAN+rVV10, with Bader's analysis of the density", "program": "our DFT code", "known_error": "In our tests on over 100 crystals, our DFT code's and VASP's mean charges of an element differed by 0.01 e in the median, and by about 0.3 e at most, in perchlorates, where our DFT code's match a calculation with all the electrons."}, "notes": ["A Bader charge is not an oxidation state: in a salt it's usually smaller, and in an alloy it also counts how the atoms share the space.", "Our own script averages the atoms' charges, and gives any maximum of the density on a bond between two like atoms of a non-metal or metalloid to those atoms.", "The remaining notes are on the crystal's structure and ground state.", "The gap in r²SCAN+rVV10 is typically 20 to 30% too narrow, by our tests."], "values": {"mean_charges_e": {"Na": 0.81, "Sr": 1.39, "Al": 1.92, "As": -2.13}, "mean_basin_volumes_Å3": {"Na": 11.5, "Sr": 20.5, "Al": 7.7, "As": 48.5}}, "structure": {"cell": {"a": 9.569, "c": 7.526}, "sites": [["Na", "6c", 0.1344, 0.8656, 0], ["Sr", "6c", 0.4764, 0.5236, 0.3325], ["Al", "2b", "1/3", "2/3", 0.7085], ["As", "2b", "1/3", "2/3", 0.047], ["As", "6c", 0.1895, 0.8105, 0.6128]], "relaxed_in": "r²SCAN+rVV10", "starting_structure": "a guess, made by putting other elements into another crystal's structure, and relaxing or resizing it with learned potentials"}, "ground_state": {"method": "r²SCAN+rVV10", "program": "our DFT code", "energy_above_hull_meV_per_atom": 0, "magnetic_order": "none"}, "run_times": {"this_property": ["Our DFT code, r²SCAN+rVV10 single point with Bader charges (22 atoms, 80 k-points): 93 s on 4 vCPUs (Intel Xeon)."]}}